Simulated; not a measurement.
{"material": "P6₃/mmc Nb₄AlC₃(0001) on Cmcm BaZnOS(010)", "family": "metals on semiconductors and insulators", "design": {"substrate": "BaZnOS", "film": "Nb4AlC3", "fit": 1}, "method": "One abrupt interface between two stoichiometric slabs in vacuum, at 0 K, with the film strained to the substrate. Indices are on the axes of each space group's standard setting. Each crystal was relaxed beforehand in r²SCAN+rVV10 in VASP. The learned potential PET-MAD ranked its faces and endings, and with D3 chose the arrangement, and but for magnetic metals and some other magnets set the film's thinning and inner displacements and each slab's far face, which DFT holds as they are. r²SCAN+rVV10 in our DFT code (PAW, 480 eV, dipole correction) relaxed up to 6 Å on each side of the interface, and the same atoms of each slab alone, for up to three pairs of endings. The values are those of the pair with the highest work of separation less the cost of its two cuts, which is the potential's less what the bare slabs gain in DFT. Band edges are those of the unstrained bulk crystals in HSE06, plus any spin–orbit shift from r²SCAN in VASP, lined up by the atoms' potentials in each slab's middle, and followed to the interface along any field there.", "check_against_measurements": {"summary": "The barriers were compared with published measurements on 249 pairs, whatever face was measured and with a pair's two barriers related by its measured gap, and were 0.45 eV off for electrons and 0.53 for holes (root mean square), with the largest misses on wide gaps. Their differences between two substrates under one metal beat predicting none, though for electrons only narrowly without the gaps of over 5 eV, but those between two metals on one substrate didn't: they were 0.44 eV off against 0.38, though 70% of those measured at 0.2 eV or more had the right sign. The works were compared with those of 62 pairs, mostly from liquid drops on ceramics or glass and then raised by 28% (the median by which the solid metals' calculated surface energies exceed their liquids' measured surface tensions), and were 0.76 J/m² too high on average, most of all on nitrides, SiC and diamond, and their differences were worse than predicting none (1.04 against 0.54 J/m²). The dipole is unchecked. Where two metals' barriers were calculated to differ by 0.65 eV or more, the measured difference was typically a third of that, so a ranking of metals is the calculation's, and may not hold in real contacts. The 25 electron barriers that were calculated at 0.6 eV or less, with 1.5 eV or more for holes, were 0.5 eV too low on average. About a fifth of the library was added after this comparison: most of its magnets, ordered alloys and semimetals, every crystal of over 24 atoms, and those with Pr, Nd or a noble gas. Eleven electron barriers with those metals, seven of them Cr's, were then 0.77 eV off, or 0.43 without Cr on BN, which was 2.2 eV too low. Three more were stopped unfinished.", "properties": {"electron barrier": {"bar": "missed, with an error in a change of substrate of 0.63 eV, against a bar of 0.40 and 1.31 for predicting no change", "least_change_taken_as_resolved": "0.65 eV"}, "hole barrier": {"bar": "missed, with an error in a change of substrate of 0.80 eV, against a bar of 0.40 and 1.71 for predicting no change", "least_change_taken_as_resolved": "0.8 eV"}}, "failed": {"a barrier's change between two metals on one substrate": "an error of 0.44 eV, against a bar of 0.40 and 0.38 for predicting no change", "work of separation": "an error in a change of 1.04 J/m², against a bar of 0.45 and 0.54 for predicting no change"}}, "known_limit": "Against measurements of liquid metals on crystals with a gap, this method's works of separation did worse than predicting no change. They are those of ideal, clean faces, and can be many times the measured ones, above all on diamond, SiC and nitrides. Our DFT code often warns that a k-mesh, which is shifted off Γ, lacks the crystal's symmetry. For 107 bulk crystals with that warning, the HSE06 gaps were within 0.1 eV of VASP's. Its effect on the slabs is untested.", "warnings": ["Nothing tests how far the two crystals would react in time, or whether this interface could be grown. Other faces, endings or oxygen contents can give very different values."], "caution": "Some of these results are doubtful; see the notes after them.", "substrate": {"formula": "BaZnOS", "space_group": "Cmcm", "lattice_lengths_A": [3.932, 12.838, 6.094], "face": "(010)", "cells_in_the_ending": 1, "outer_planes_before_relaxing": "S, BaZn at 1.2 Å, O₂ at 2.5 Å", "on_the_relaxed_bare_face": "each element's outermost atom lies at a depth of 0.0 Å for S, 1.2 Å for Zn, 1.2 Å for Ba and 2.5 Å for O", "hse06_gap_eV": 3.38, "r2scan_rvv10_gap_without_spin_orbit_coupling_eV": 2.62, "spin_orbit_coupling_included": true, "bare_ionisation_energy_eV": 6.26, "bare_electron_affinity_eV": 2.88}, "film": {"formula": "Nb4AlC3", "space_group": "P6_3/mmc", "lattice_lengths_A": [3.135, 3.135, 24.262], "face": "(0001)", "cells_in_the_ending": 1, "outer_planes_before_relaxing": "Nb, C at 1.2 Å, Nb at 2.5 Å", "on_the_relaxed_bare_face": "each element's outermost atom lies at a depth of 0.0 Å for Nb, 1.2 Å for C and 10.0 Å for Al", "note": "The lattice lengths are the unstrained crystal's, and the bare levels the strained film's.", "bare_work_function_eV": 4.65}, "fit": "12 cells of Nb₄AlC₃(0001) on 4 of BaZnOS(010), with [11-20] along [001], in 95.9 Å² and 192 atoms; the film is strained by −2.8% and −3.5% in the plane and +2.6% along its normal", "values": {"electron_barrier_eV": 0.71, "hole_barrier_eV": 2.67, "work_of_separation_J_per_m2": 1.59, "shortest_distance_across_A": 2.52, "interface_dipole_eV": 1.05}, "standard_errors": {}, "definitions": {"electron_barrier_eV": "The substrate's conduction edge less the Fermi level.", "hole_barrier_eV": "The Fermi level less the substrate's valence edge.", "work_of_separation_J_per_m2": "The energy to part the interface into two relaxed slabs, with the film still strained.", "shortest_distance_across_A": "The shortest distance between an atom of the substrate and one of the film.", "interface_dipole_eV": "How far joining raises the film's levels against the substrate's, from where a common vacuum level puts them."}, "search": ["the learned potential PET-MAD, with D3's dispersion, relaxed 32 placings of 2 pairs of endings, and has a work of separation of 1.83 J/m² for this one", "BaZnOS ends, before relaxing and in one cell of its face, in S, BaZn at 1.2 Å, O₂ at 2.5 Å", "Nb₄AlC₃ ends, before relaxing and in one cell of its face, in Nb, C at 1.2 Å, Nb at 2.5 Å"], "other_endings": ["in the same DFT with Nb₄AlC₃ ending in Al, Nb at 2.3 Å, which ranks 0.77 J/m² behind: electron barrier 0.42 eV, hole barrier 2.95 eV, dipole +1.03 eV and work of separation 0.89 J/m², with a bare work function of 4.33 eV for Nb₄AlC₃ and Al–S nearest across (its joined cell's furthest atom, of S, moved 0.29 Å)"], "bonding": "shortest distance across 2.52 Å (Nb–S, the film's atom first); contacts within 1.17 times their covalent radii and 0.7 Å of both atoms' shortest: Nb–S 11.5 per nm² at 2.52–2.99 Å, Nb–Zn 4.2 per nm² at 2.84–3.31 Å, Nb–Ba 4.2 per nm² at 3.59–4.08 Å", "structure": {"cell_A": [[0.0, 6.094, 0.0], [-15.728, 0.0, 0.0], [0.0, 0.0, 43.2]], "symbols": "S Ba Zn O O Zn Ba S S Ba Zn O O Zn Ba S S Ba Zn O O Zn Ba S S Ba Zn O O Zn Ba S S Ba Zn O O Zn Ba S S Ba Zn O O Zn Ba S S Ba Zn O O Zn Ba S S Ba Zn O O Zn Ba S S Ba Zn O O Zn Ba S S Ba Zn O O Zn Ba S S Ba Zn O O Zn Ba S S Ba Zn O O Zn Ba S Al Nb C Nb C Nb C Nb Al Nb C Nb C Nb C Nb Al Nb C Nb C Nb C Nb Al Nb C Nb C Nb C Nb Al Nb C Nb C Nb C Nb Al Nb C Nb C Nb C Nb Al Nb C Nb C Nb C Nb Al Nb C Nb C Nb C Nb Al Nb C Nb C Nb C Nb Al Nb C Nb C Nb C Nb Al Nb C Nb C Nb C Nb Al Nb C Nb C Nb C Nb", "substrate_atoms": 96, "positions_from_the_learned_potential_A": [[-9.83, 1.52, 6.57], [-9.83, 4.57, 7.74], [-11.8, 1.52, 7.74], [-11.8, 3.07, 9.04], [-11.8, 6.06, 9.02], [-7.86, 4.57, 10.32], [-9.83, 1.53, 10.38], [-9.83, 4.57, 11.52], [-11.8, 1.52, 12.97], [-11.8, 4.57, 14.08], [-9.83, 1.52, 14.19], [-9.83, 3.05, 15.45], [-9.83, 0.0, 15.45], [-9.83, 4.57, 16.72], [-7.86, 1.52, 16.83], [-11.8, 4.57, 17.94], [-9.82, 1.5, 19.37], [-9.81, 4.55, 20.37], [-11.79, 1.38, 20.57], [-11.71, 2.89, 21.82], [-11.84, 5.92, 21.82], [-8.07, 4.65, 23.16], [-9.84, 1.58, 23.2], [-10.08, 4.84, 24.53], [-5.9, 1.52, 6.57], [-5.9, 4.57, 7.74], [-7.87, 1.52, 7.74], [-7.87, 3.07, 9.04], [-7.87, 6.06, 9.02], [-3.93, 4.57, 10.32], [-5.89, 1.53, 10.38], [-5.9, 4.57, 11.52], [-7.86, 1.52, 12.97], [-7.86, 4.57, 14.08], [-5.9, 1.52, 14.19], [-5.9, 3.05, 15.45], [-5.9, 0.0, 15.45], [-5.9, 4.57, 16.72], [-3.93, 1.52, 16.83], [-7.86, 4.57, 17.94], [-5.9, 1.68, 19.51], [-5.81, 4.71, 20.68], [-7.9, 1.58, 20.64], [-7.97, 3.11, 21.98], [-7.97, 0.04, 21.9], [-3.81, 3.76, 24.18], [-5.93, 1.58, 23.18], [-6.23, 4.91, 24.54], [-1.97, 1.52, 6.57], [-1.96, 4.57, 7.74], [-3.93, 1.52, 7.74], [-3.94, 3.07, 9.04], [-3.93, 6.06, 9.02], [-0.0, 4.57, 10.32], [-1.96, 1.53, 10.38], [-1.97, 4.57, 11.52], [-3.93, 1.52, 12.97], [-3.93, 4.57, 14.08], [-1.97, 1.52, 14.19], [-1.97, 3.05, 15.45], [-1.97, 0.0, 15.45], [-1.97, 4.57, 16.72], [-0.0, 1.52, 16.83], [-3.93, 4.57, 17.94], [-1.99, 1.54, 19.45], [-2.1, 4.57, 20.6], [-3.93, 1.6, 20.73], [-3.87, 3.09, 22.24], [-3.94, 0.07, 21.87], [-15.55, 4.22, 23.0], [-1.97, 1.34, 23.15], [-1.17, 5.01, 24.67], [-13.76, 1.52, 6.57], [-13.76, 4.57, 7.74], [-0.0, 1.52, 7.74], [-0.0, 3.07, 9.04], [-0.0, 6.06, 9.02], [-11.8, 4.57, 10.32], [-13.76, 1.53, 10.38], [-13.76, 4.57, 11.52], [-15.73, 1.52, 12.97], [-15.73, 4.57, 14.08], [-13.76, 1.52, 14.19], [-13.76, 3.05, 15.45], [-13.76, 0.0, 15.45], [-13.76, 4.57, 16.72], [-11.8, 1.52, 16.83], [-15.73, 4.57, 17.94], [-13.75, 1.37, 19.35], [-13.75, 4.36, 20.32], [-15.71, 1.29, 20.56], [-15.69, 2.68, 21.95], [-15.62, 5.75, 21.74], [-11.84, 4.38, 23.0], [-13.78, 1.05, 23.19], [-13.64, 3.9, 24.38], [-1.15, 1.96, 36.63], [-0.29, 3.48, 34.37], [-2.04, 3.48, 33.14], [-1.17, 1.96, 31.82], [-0.3, 3.49, 30.46], [-2.05, 3.49, 29.1], [-1.2, 1.97, 27.74], [-0.33, 3.48, 26.49], [-3.77, 3.48, 36.63], [-2.91, 5.01, 34.37], [-4.66, 5.01, 33.14], [-3.79, 3.48, 31.82], [-2.92, 5.01, 30.45], [-4.67, 5.0, 29.08], [-3.79, 3.47, 27.75], [-2.91, 5.01, 26.51], [-1.15, 5.01, 36.63], [-0.29, 0.44, 34.37], [-2.04, 0.44, 33.14], [-1.17, 5.01, 31.82], [-0.3, 0.44, 30.45], [-2.05, 0.44, 29.1], [-1.16, 5.01, 27.76], [-0.32, 0.46, 26.51], [-3.77, 0.44, 36.63], [-2.91, 1.96, 34.37], [-4.66, 1.96, 33.14], [-3.79, 0.44, 31.82], [-2.92, 1.96, 30.45], [-4.68, 1.95, 29.1], [-3.8, 0.44, 27.75], [-2.97, 1.97, 26.54], [-6.4, 1.96, 36.63], [-5.53, 3.48, 34.37], [-7.28, 3.48, 33.14], [-6.41, 1.96, 31.82], [-5.54, 3.48, 30.45], [-7.29, 3.48, 29.08], [-6.42, 1.93, 27.75], [-5.54, 3.45, 26.48], [-9.02, 3.48, 36.63], [-8.15, 5.01, 34.37], [-9.9, 5.01, 33.14], [-9.03, 3.48, 31.82], [-8.16, 5.0, 30.46], [-9.9, 5.0, 29.09], [-9.03, 3.47, 27.73], [-8.15, 4.99, 26.42], [-6.4, 5.01, 36.63], [-5.53, 0.44, 34.37], [-7.28, 0.44, 33.14], [-6.41, 5.01, 31.82], [-5.54, 0.43, 30.45], [-7.29, 0.41, 29.09], [-6.42, 4.99, 27.74], [-5.55, 0.39, 26.5], [-9.02, 0.44, 36.63], [-8.15, 1.96, 34.37], [-9.9, 1.96, 33.14], [-9.03, 0.44, 31.82], [-8.16, 1.95, 30.44], [-9.93, 1.94, 29.09], [-9.04, 0.41, 27.72], [-8.15, 1.92, 26.59], [-11.64, 1.96, 36.63], [-10.77, 3.48, 34.37], [-12.52, 3.48, 33.14], [-11.65, 1.96, 31.82], [-10.78, 3.48, 30.45], [-12.52, 3.49, 29.09], [-11.68, 1.95, 27.73], [-10.75, 3.47, 26.54], [-14.26, 3.48, 36.63], [-13.4, 5.01, 34.37], [-15.15, 5.01, 33.14], [-14.27, 3.48, 31.82], [-13.4, 5.01, 30.46], [-15.14, 5.02, 29.09], [-14.29, 3.5, 27.75], [-13.42, 5.05, 26.56], [-11.64, 5.01, 36.63], [-10.77, 0.44, 34.37], [-12.52, 0.44, 33.14], [-11.65, 5.01, 31.82], [-10.78, 0.43, 30.45], [-12.53, 0.45, 29.09], [-11.65, 5.01, 27.75], [-10.8, 0.42, 26.47], [-14.26, 0.44, 36.63], [-13.4, 1.96, 34.37], [-15.15, 1.96, 33.14], [-14.27, 0.44, 31.82], [-13.4, 1.96, 30.45], [-15.16, 1.98, 29.1], [-14.29, 0.49, 27.75], [-13.41, 2.02, 26.52]], "relaxed_positions_A": [[-9.83, 1.52, 6.57], [-9.83, 4.57, 7.74], [-11.8, 1.52, 7.74], [-11.8, 3.07, 9.04], [-11.8, 6.06, 9.02], [-7.86, 4.57, 10.32], [-9.83, 1.53, 10.38], [-9.83, 4.57, 11.52], [-11.8, 1.52, 12.97], [-11.8, 4.57, 14.08], [-9.83, 1.52, 14.19], [-9.83, 3.05, 15.45], [-9.83, 0.0, 15.45], [-9.83, 4.57, 16.72], [-7.86, 1.52, 16.83], [-11.8, 4.57, 17.94], [-9.81, 1.52, 19.34], [-9.8, 4.57, 20.41], [-11.79, 1.42, 20.53], [-11.7, 2.97, 21.73], [-11.82, 5.98, 21.78], [-8.09, 4.67, 23.21], [-9.91, 1.61, 23.19], [-10.09, 4.83, 24.5], [-5.9, 1.52, 6.57], [-5.9, 4.57, 7.74], [-7.87, 1.52, 7.74], [-7.87, 3.07, 9.04], [-7.87, 6.06, 9.02], [-3.93, 4.57, 10.32], [-5.89, 1.53, 10.38], [-5.9, 4.57, 11.52], [-7.86, 1.52, 12.97], [-7.86, 4.57, 14.08], [-5.9, 1.52, 14.19], [-5.9, 3.05, 15.45], [-5.9, 0.0, 15.45], [-5.9, 4.57, 16.72], [-3.93, 1.52, 16.83], [-7.86, 4.57, 17.94], [-5.91, 1.67, 19.51], [-5.82, 4.69, 20.73], [-7.92, 1.59, 20.65], [-7.97, 3.12, 21.99], [-7.96, 0.04, 21.89], [-3.86, 3.8, 24.17], [-5.96, 1.55, 23.17], [-6.23, 4.88, 24.56], [-1.97, 1.52, 6.57], [-1.96, 4.57, 7.74], [-3.93, 1.52, 7.74], [-3.94, 3.07, 9.04], [-3.93, 6.06, 9.02], [-0.0, 4.57, 10.32], [-1.96, 1.53, 10.38], [-1.97, 4.57, 11.52], [-3.93, 1.52, 12.97], [-3.93, 4.57, 14.08], [-1.97, 1.52, 14.19], [-1.97, 3.05, 15.45], [-1.97, 0.0, 15.45], [-1.97, 4.57, 16.72], [0.0, 1.52, 16.83], [-3.93, 4.57, 17.94], [-2.01, 1.54, 19.42], [-2.09, 4.54, 20.64], [-3.94, 1.58, 20.72], [-3.89, 3.08, 22.25], [-3.95, 0.04, 21.85], [-15.51, 4.26, 23.04], [-1.99, 1.33, 23.18], [-1.17, 4.95, 24.69], [-13.76, 1.52, 6.57], [-13.76, 4.57, 7.74], [-0.0, 1.52, 7.74], [-0.0, 3.07, 9.04], [-0.0, 6.06, 9.02], [-11.8, 4.57, 10.32], [-13.76, 1.53, 10.38], [-13.76, 4.57, 11.52], [-15.73, 1.52, 12.97], [-15.73, 4.57, 14.08], [-13.76, 1.52, 14.19], [-13.76, 3.05, 15.45], [-13.76, 0.0, 15.45], [-13.76, 4.57, 16.72], [-11.8, 1.52, 16.83], [-15.73, 4.57, 17.94], [-13.77, 1.4, 19.34], [-13.76, 4.4, 20.36], [-15.75, 1.33, 20.55], [-15.76, 2.76, 21.89], [-15.66, 5.8, 21.74], [-11.81, 4.44, 22.99], [-13.82, 1.1, 23.12], [-13.58, 3.95, 24.32], [-1.13, 1.93, 36.62], [-0.26, 3.46, 34.37], [-2.01, 3.46, 33.14], [-1.14, 1.94, 31.82], [-0.27, 3.46, 30.47], [-2.02, 3.46, 29.11], [-1.18, 1.94, 27.78], [-0.34, 3.46, 26.58], [-3.75, 3.46, 36.62], [-2.88, 4.98, 34.37], [-4.64, 4.98, 33.14], [-3.76, 3.46, 31.82], [-2.9, 4.98, 30.47], [-4.64, 4.97, 29.11], [-3.77, 3.47, 27.78], [-2.9, 4.98, 26.56], [-1.13, 4.98, 36.62], [-0.26, 0.41, 34.37], [-2.01, 0.41, 33.14], [-1.14, 4.98, 31.82], [-0.27, 0.42, 30.46], [-2.02, 0.41, 29.12], [-1.15, 4.98, 27.79], [-0.32, 0.41, 26.58], [-3.75, 0.41, 36.62], [-2.88, 1.93, 34.37], [-4.64, 1.93, 33.14], [-3.76, 0.41, 31.82], [-2.9, 1.94, 30.47], [-4.65, 1.92, 29.12], [-3.77, 0.41, 27.77], [-2.94, 1.95, 26.61], [-6.37, 1.93, 36.62], [-5.51, 3.46, 34.37], [-7.26, 3.46, 33.14], [-6.38, 1.94, 31.82], [-5.52, 3.46, 30.47], [-7.27, 3.45, 29.09], [-6.38, 1.92, 27.77], [-5.52, 3.44, 26.55], [-8.99, 3.46, 36.62], [-8.13, 4.98, 34.37], [-9.88, 4.98, 33.14], [-9.01, 3.46, 31.82], [-8.14, 4.98, 30.46], [-9.88, 4.98, 29.11], [-9.0, 3.45, 27.77], [-8.13, 4.97, 26.51], [-6.37, 4.98, 36.62], [-5.51, 0.41, 34.37], [-7.26, 0.41, 33.14], [-6.38, 4.98, 31.82], [-5.52, 0.41, 30.47], [-7.26, 0.4, 29.1], [-6.39, 4.97, 27.77], [-5.52, 0.37, 26.56], [-8.99, 0.41, 36.62], [-8.13, 1.93, 34.37], [-9.88, 1.93, 33.14], [-9.01, 0.41, 31.82], [-8.14, 1.93, 30.46], [-9.89, 1.93, 29.09], [-9.01, 0.4, 27.77], [-8.12, 1.92, 26.62], [-11.61, 1.93, 36.62], [-10.75, 3.46, 34.37], [-12.5, 3.46, 33.14], [-11.63, 1.94, 31.82], [-10.75, 3.45, 30.46], [-12.51, 3.47, 29.09], [-11.64, 1.92, 27.74], [-10.72, 3.46, 26.59], [-14.23, 3.46, 36.62], [-13.37, 4.98, 34.37], [-15.12, 4.98, 33.14], [-14.25, 3.46, 31.82], [-13.37, 4.99, 30.47], [-15.12, 4.99, 29.11], [-14.27, 3.48, 27.75], [-13.4, 5.01, 26.6], [-11.61, 4.98, 36.62], [-10.75, 0.41, 34.37], [-12.5, 0.41, 33.14], [-11.63, 4.98, 31.82], [-10.75, 0.41, 30.46], [-12.5, 0.42, 29.08], [-11.63, 4.98, 27.75], [-10.72, 0.36, 26.56], [-14.23, 0.41, 36.62], [-13.37, 1.93, 34.37], [-15.12, 1.93, 33.14], [-14.25, 0.41, 31.82], [-13.38, 1.94, 30.46], [-15.12, 1.95, 29.1], [-14.26, 0.44, 27.75], [-13.39, 2.0, 26.57]], "largest_force_eV_per_A": 0.054}, "notes_on_the_results": {"warnings": ["The joined cell has rearranged, moving an atom of Zn in BaZnOS by 1.3 Å, and another search could end elsewhere.", "The crystals have begun to react or mix, and the values include that. These atoms have lost at least half of their shortest bonds to their own crystal, and are bonded to the other: 1 Zn of BaZnOS (from O to Nb)."]}, "run_times": ["structure search with the learned potential PET-MAD and D3 (192 atoms): 227 s on 16 vCPUs (AMD EPYC).", "r²SCAN+rVV10 potentials and edges of a bulk crystal in our DFT code (8 atoms): 7 s on 16 vCPUs (Intel Xeon).", "HSE06 band edges of a bulk crystal in our DFT code (8 atoms): 10 s on 16 vCPUs (AMD EPYC).", "r²SCAN+rVV10 relaxation of a slab in our DFT code, 5 runs (96 to 192 atoms): 47 to 971 s each on 16 vCPUs (AMD EPYC).", "r²SCAN+rVV10 single point of a slab in our DFT code, 5 runs (96 to 192 atoms): 18 to 405 s each on 16 vCPUs (AMD EPYC, Intel Xeon)."]}